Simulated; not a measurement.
{"formula": "Gd6OsO12", "space_group": "R-3", "property": "phonon spectrum", "method": {"name": "harmonic phonons by finite displacements in r²SCAN", "program": "The DFT code for the forces and phonopy 4.13 for the interpolation, with our own scripts for the force constants and sums", "known_error": "In our tests of r²SCAN on magnetic insulators, mostly with a U, the highest optical frequency at Γ, without any longitudinal shift, was typically 1% from the measured one and at worst 35% (17 crystals), and the entropy, which lacks the spins' part, up to 22% too low (4)."}, "notes": ["The force constants are from frozen waves at 8 distinct wavevectors, on a superlattice that is at least 12 Å across.", "Its magnetic state has less symmetry than its space group, as has any distortion that comes with it, which can split modes, and where it makes two kinds of one named point, the softer is listed.", "The sums over the modes are given whether or not the crystal survives to each temperature, and leave out anharmonicity, thermal expansion and the spins' part.", "The forces are those of its calculated ferrimagnetic order at 0 K.", "An instability between the calculated wavevectors could be missed, as could a weak one to a uniform strain.", "The Debye temperature is that of a Debye spectrum with the same mean frequency, and can lie far from the usual one, which rests on the sound waves.", "The dispersion's lines are in the reciprocal axes of the conventional cell, and run from Γ up to the wave that doubles the primitive cell. A point with * is interpolated, which is least sure for the lowest branches, and can make a real mode imaginary. The moments make some equivalent directions unlike. Each line is only one of those, and its indices don't say which. Without the LO–TO splitting, its longitudinal modes may be too low at ζ = 0, and any interpolated point is less sure.", "Wavevectors q are in the reciprocal axes of the conventional cell. After ≡ comes the shortest equivalent one.", "The values leave out spin–orbit coupling.", "The remaining notes are on the crystal's structure and ground state.", "The magnetic orders were compared without spin–orbit coupling, which is strong on Os, and can change which is lowest.", "r²SCAN can choose the wrong magnetic order, or give one to a crystal that really has none."], "caution": "Some of these results are doubtful; see the notes after them.", "structure": {"cell": {"a": 9.894, "c": 9.461}, "sites": [["Gd", "18f", 0.0445, 0.2556, 0.6452], ["Os", "3a", 0, 0, 0], ["O", "18f", 0.0343, 0.2246, 0.4017], ["O", "18f", 0.0405, 0.1826, 0.8906]], "relaxed_in": "r²SCAN", "starting_structure": "a guess, made by putting other elements into another crystal's structure, and relaxing or resizing it with learned potentials"}, "values": {"has_imaginary_modes": false, "highest_frequency_cm-1": 730, "optical_frequencies_at_gamma_cm-1": [84, 87, 96, 106, 109, 111, 113, 123, 127, 133, 138, 143, 164, 166, 172, 187, 187, 191, 227, 231, 233, 251, 260, 279, 304, 307, 323, 328, 330, 339, 353, 356, 358, 363, 372, 377, 383, 387, 392, 403, 423, 438, 469, 505, 512, 530, 538, 551, 556, 570, 577, 616, 626, 730], "frequencies_at_zone_boundary_cm-1": {"q = (0, 1/2, 1)": [60, 72, 81, 88, 93, 93, 102, 104, 110, 117, 121, 126, 128, 134, 140, 145, 153, 174, 183, 190, 198, 206, 211, 226, 274, 281, 285, 302, 308, 309, 315, 326, 333, 349, 352, 359, 370, 379, 385, 391, 404, 417, 434, 436, 460, 486, 502, 515, 523, 538, 541, 570, 597, 599, 615, 656, 659], "q = (1/2, 0, 1/2)": [64, 67, 69, 74, 84, 94, 96, 107, 111, 115, 118, 124, 133, 136, 138, 147, 165, 176, 184, 191, 200, 208, 229, 232, 263, 269, 294, 311, 313, 316, 319, 330, 336, 350, 354, 366, 367, 380, 385, 389, 393, 418, 420, 438, 465, 465, 488, 510, 523, 539, 540, 570, 575, 599, 608, 667, 670], "q = (0, 0, 3/2) ≡ (0, 1, 1/2)": [74, 77, 86, 96, 100, 102, 103, 105, 111, 111, 114, 122, 125, 126, 136, 143, 158, 164, 177, 189, 200, 202, 213, 218, 251, 270, 298, 302, 307, 318, 321, 328, 336, 350, 359, 366, 370, 377, 397, 399, 400, 409, 418, 429, 473, 502, 505, 511, 522, 524, 535, 579, 600, 611, 618, 635, 657]}, "dispersion_cm-1": {"(ζ, 0, 0)": {"ζ = 0": [0, 0, 0, 84, 87, 96, 106, 109, 111, 113, 123, 127, 133, 138, 143, 164, 166, 172, 187, 187, 191, 227, 231, 233, 251, 260, 279, 304, 307, 323, 328, 330, 339, 353, 356, 358, 363, 372, 377, 383, 387, 392, 403, 423, 438, 469, 505, 512, 530, 538, 551, 556, 570, 577, 616, 626, 730], "ζ = 3/4*": [66, 72, 81, 87, 89, 91, 96, 104, 113, 116, 119, 123, 130, 134, 141, 149, 155, 162, 185, 193, 201, 205, 216, 221, 273, 283, 291, 302, 311, 314, 317, 321, 335, 348, 352, 364, 370, 379, 387, 395, 399, 414, 429, 438, 446, 495, 499, 513, 526, 534, 546, 569, 589, 603, 617, 641, 671], "ζ = 3/2": [62, 71, 82, 86, 89, 92, 97, 105, 111, 118, 120, 126, 130, 133, 144, 145, 153, 172, 181, 189, 201, 207, 210, 233, 259, 283, 297, 303, 306, 309, 321, 327, 329, 344, 352, 357, 369, 377, 389, 396, 409, 416, 424, 434, 454, 491, 505, 506, 515, 532, 543, 568, 597, 604, 616, 635, 675]}, "(ζ, ζ, 0)": {"ζ = 0": [0, 0, 0, 84, 87, 96, 106, 109, 111, 113, 123, 127, 133, 138, 143, 164, 166, 172, 187, 187, 191, 227, 231, 233, 251, 260, 279, 304, 307, 323, 328, 330, 339, 353, 356, 358, 363, 372, 377, 383, 387, 392, 403, 423, 438, 469, 505, 512, 530, 538, 551, 556, 570, 577, 616, 626, 730], "ζ = 1/3*": [51, 61, 82, 87, 93, 95, 101, 106, 109, 117, 120, 124, 126, 135, 140, 150, 159, 176, 185, 187, 203, 208, 217, 224, 269, 278, 282, 303, 311, 314, 317, 323, 332, 343, 355, 357, 373, 376, 386, 393, 401, 421, 423, 442, 455, 471, 495, 519, 520, 531, 543, 572, 589, 601, 618, 629, 689], "ζ = 1/2": [60, 72, 81, 88, 93, 93, 102, 104, 110, 117, 121, 126, 128, 134, 140, 145, 153, 174, 183, 190, 198, 206, 211, 226, 274, 281, 285, 302, 308, 309, 315, 326, 333, 349, 352, 359, 370, 379, 385, 391, 404, 417, 434, 436, 460, 486, 502, 515, 523, 538, 541, 570, 597, 599, 615, 656, 659]}, "(0, 0, ζ)": {"ζ = 0": [0, 0, 0, 84, 87, 96, 106, 109, 111, 113, 123, 127, 133, 138, 143, 164, 166, 172, 187, 187, 191, 227, 231, 233, 251, 260, 279, 304, 307, 323, 328, 330, 339, 353, 356, 358, 363, 372, 377, 383, 387, 392, 403, 423, 438, 469, 505, 512, 530, 538, 551, 556, 570, 577, 616, 626, 730], "ζ = 3/4*": [63, 64, 74, 82, 84, 90, 92, 93, 115, 118, 122, 126, 134, 136, 138, 147, 155, 161, 189, 194, 198, 212, 215, 221, 275, 277, 293, 307, 308, 315, 322, 330, 343, 351, 356, 359, 376, 380, 386, 398, 401, 408, 426, 429, 438, 498, 502, 512, 525, 529, 543, 573, 587, 593, 634, 652, 658], "ζ = 3/2": [74, 77, 86, 96, 100, 102, 103, 105, 111, 111, 114, 122, 125, 126, 136, 143, 158, 164, 177, 189, 200, 202, 213, 218, 251, 270, 298, 302, 307, 318, 321, 328, 336, 350, 359, 366, 370, 377, 397, 399, 400, 409, 418, 429, 473, 502, 505, 511, 522, 524, 535, 579, 600, 611, 618, 635, 657]}}, "density_of_states": {"bin_width_cm-1": 40, "percent_of_modes": [0, 5, 14, 11, 7, 6, 3, 8, 9, 9, 7, 2, 5, 5, 4, 3, 2, 1, 0]}, "mean_frequency_cm-1": 307, "mean_frequency_by_element_cm-1": {"Gd": 137, "Os": 191, "O": 401}, "debye_temperature_of_the_mean_frequency_K": 588, "widest_gap_cm-1": 17, "branch_groups": [{"branches": 24, "range_cm-1": [0, 233], "kinetic_energy_percent": {"Gd": 72, "O": 19}}, {"branches": 33, "range_cm-1": [250, 730], "kinetic_energy_percent": {"O": 95}}], "zero_point_energy_meV_per_atom": 57.0, "vibrational_free_energy_meV_per_atom": {"50 K": 57, "100 K": 55, "200 K": 43, "298 K": 24, "600 K": -74, "1000 K": -260}, "vibrational_entropy_J_per_K_mol_atoms": {"50 K": 1.9, "100 K": 6.3, "200 K": 15.4, "298 K": 22.8, "600 K": 38.3, "1000 K": 50.6}, "isochoric_heat_capacity_J_per_K_mol_atoms": {"50 K": 4.0, "100 K": 9.4, "200 K": 16.7, "298 K": 20.2, "600 K": 23.6, "1000 K": 24.4}, "isochoric_specific_heat_at_298_K_J_per_g_K": 0.29, "mean_on_site_force_constant_N_per_m": {"Gd": 220, "Os": 618, "O": 170}, "rms_displacement_along_one_axis_at_298_K_Å": {"Gd": 0.068, "Os": 0.056, "O": 0.082}, "rms_displacement_along_one_axis_at_0_K_Å": {"Gd": 0.031, "Os": 0.026, "O": 0.056}, "rms_displacement_by_axis_at_298_K_Å": {"Gd": {"c": 0.066, "perpendicular to c": 0.069}, "Os": {"c": 0.054, "perpendicular to c": 0.057}, "O": {"c": 0.079, "perpendicular to c": 0.083}}}, "ground_state": {"method": "r²SCAN", "program": "dft", "energy_above_hull_meV_per_atom": 0, "magnetic_order": "ferrimagnetic", "kind_of_order_is_decided_in_this_method": false}, "notes_on_the_results": {"notes": ["With so small a gap the electrons are smeared by 0.15 eV, as a metal's are, which can put some of them across it.", "The band gap in r²SCAN is too small for Born charges, so the LO–TO splitting is left out near Γ, and the top of each band of modes may be too low. So may the highest frequency, and any gap between the bands may be too wide or not be real.", "The zone's boundary is listed only where a wave doubles the cell. The softest mode there has 88% of its kinetic energy on Gd and 12% on O, and moves the atoms mostly perpendicular to c. Gd moves furthest.", "The remaining notes are on the crystal's structure and ground state.", "The magnetic order is undecided, since the lowest states are too close to rank with confidence.", "The gap depends on the order: in r²SCAN and on the same k-points, another state, with opposed spins and no net moment, has a gap that is 0.10 eV wider.", "In its magnetic order, a distortion strains the crystal by up to 0.7% and shifts atoms by up to 0.04 Å, which is averaged out in the structure that is given.", "Without a U, the gap in r²SCAN of a compound with moments on an open d shell can be several times too narrow."]}, "run_times": {"this_property": ["r²SCAN single point, 271 runs (spin-polarised): from 59 s (19 atoms, 192 k-points) to 12 min (38 atoms, 96 k-points) on 16 vCPUs (Intel Xeon), summing to 17 h.", "phonopy, phonon spectrum and thermal properties from given force constants (19 atoms): 2 s on 4 vCPUs (AMD EPYC).", "phonopy, phonon density of states from given force constants (19 atoms): 1 s on 4 vCPUs (AMD EPYC).", "phonopy, phonon dispersion from given force constants (19 atoms): 1 s on 4 vCPUs (AMD EPYC).", "Together these used 266 vCPU-hours."]}}